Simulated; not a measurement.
{"series": "The 180° wall on (010), with the tetragonal pattern kept and the polar layers in register, moving so that each oxygen stays within its own tetrahedron of cations, in HfO₂ with about 19% of its Hf replaced, in arrangement 1", "what_changes": "the guests", "about": "These values are gathered from the members' own records, and the series may have further members that aren't given here. A pair of members is compared in the methods that have both. The methods disagree on it if two put it in opposite orders, each by more than any stated margin, and it's otherwise too close to tell if one is within that margin. Signs are counted likewise. A percentage is null where the mean size is within the margin. Agreement between methods doesn't show that they're right.", "quantities": [{"quantity": "the wall's energy, in mJ/m²", "methods_and_checks": ["Plane-wave PAW DFT at 0 K in the DFT code. The structures are r²SCAN+rVV10's, and the other methods are single points on those, scaled to their own lattices. No directly measured wall energy was found to check these against."], "members": [{"member": "Ce", "note": "One of those two cells sheared by 0.6 Å, so a layer of it may have turned towards the monoclinic phase. As those two cells relaxed, 6 of their 36 rows moved by over a third of a reversal, so the walls aren't all flat.", "r²SCAN+rVV10": 186.0, "r²SCAN": 172.0, "PBEsol": 165.0, "LDA": 169.0, "HSE06": 174.0}, {"member": "Ti", "r²SCAN+rVV10": 243.0, "r²SCAN": 205.0, "PBEsol": 230.0, "LDA": 284.0, "HSE06": 168.0}], "agreement": {"margin": 10.0, "all methods": {"on_each_member's_sign": {"agree": 2, "disagree": 0}, "on_each_pair's_order": {"agree": 0, "disagree": 0, "too_close_to_tell": 1}}, "r²SCAN against r²SCAN+rVV10": {"on_each_member's_sign": {"agree": 2, "disagree": 0}, "on_each_pair's_order": {"agree": 1, "disagree": 0}, "mean_difference": -26.0, "mean_absolute_difference_as_percent_of_the_mean_size": 12.1, "mean_absolute_difference_in_changes_between_members_as_percent_of_their_mean_size": 42.1}, "PBEsol against r²SCAN+rVV10": {"on_each_member's_sign": {"agree": 2, "disagree": 0}, "on_each_pair's_order": {"agree": 1, "disagree": 0}, "mean_difference": -17.0, "mean_absolute_difference_as_percent_of_the_mean_size": 7.9, "mean_absolute_difference_in_changes_between_members_as_percent_of_their_mean_size": 14.0}, "LDA against r²SCAN+rVV10": {"on_each_member's_sign": {"agree": 2, "disagree": 0}, "on_each_pair's_order": {"agree": 1, "disagree": 0}, "mean_difference": 12.0, "mean_absolute_difference_as_percent_of_the_mean_size": 13.5, "mean_absolute_difference_in_changes_between_members_as_percent_of_their_mean_size": 101.8}, "HSE06 against r²SCAN+rVV10": {"on_each_member's_sign": {"agree": 2, "disagree": 0}, "on_each_pair's_order": {"agree": 0, "disagree": 0, "too_close_to_tell": 1}, "mean_difference": -43.5, "mean_absolute_difference_as_percent_of_the_mean_size": 20.3, "mean_absolute_difference_in_changes_between_members_as_percent_of_their_mean_size": 110.5}}}]}